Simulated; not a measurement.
{"material": "Pm-3m SrTiO₃(100) on Pnnm OsAs₂(101)", "family": "junctions of semiconductors and insulators", "design": {"substrate": "OsAs2", "film": "SrTiO3", "fit": 1}, "method": "One abrupt interface between two stoichiometric slabs in vacuum, at 0 K, with the film strained to the substrate. Indices are on the axes of each space group's standard setting. Each crystal was relaxed beforehand in r²SCAN+rVV10 in VASP. The learned potential PET-MAD ranked its faces and endings, and with D3 chose the arrangement, and but for magnetic metals and some other magnets set the film's thinning and inner displacements and each slab's far face, which DFT holds as they are. r²SCAN+rVV10 in our DFT code (PAW, 480 eV, dipole correction) relaxed up to 6 Å on each side of the interface, and the same atoms of each slab alone, for up to three pairs of endings. The values are those of the pair with the highest work of separation less the cost of its two cuts, which is the potential's less what the bare slabs gain in DFT. Band edges are those of the unstrained bulk crystals in HSE06, plus any spin–orbit shift from r²SCAN in VASP, lined up by the atoms' potentials in each slab's middle, and followed to the interface along any field there.", "check_against_measurements": {"summary": "The valence offsets were compared with published measurements on 103 pairs, whatever face was measured, and the conduction offsets on 40, many of them derived from measured gaps. They were 0.91 and 0.93 eV off (root mean square). Half of the valence offsets were within 0.38 eV, but 19 missed by over 1 eV, and the worst by 3.9 eV. Sorted afterwards, those with a face that is said to be made neutral by a partly filled plane, or with a warning of a field, did no better than predicting no change, and those with a gap of over 6 eV were about 1.2 eV off. The work and the dipole are unchecked. About a fifth of the library was added after this comparison: most of its magnets, ordered alloys and semimetals, every crystal of over 24 atoms, and those with Pr, Nd or a noble gas.", "properties": {"valence offset": {"bar": "missed, with a mean error in a change of 0.92 eV, against a bar of 0.35 and 1.76 for predicting no change", "least_change_taken_as_resolved": "0.95 eV"}, "conduction offset": {"bar": "missed, with a mean error in a change of 0.70 eV, against a bar of 0.35 and 1.42 for predicting no change", "least_change_taken_as_resolved": "0.95 eV"}}}, "warnings": ["Nothing tests how far the two crystals would react in time, or whether this interface could be grown. Other faces, endings or oxygen contents can give very different values."], "caution": "Some of these results are doubtful; see the notes after them.", "substrate": {"formula": "OsAs2", "space_group": "Pnnm", "lattice_lengths_A": [5.411, 6.197, 3.027], "face": "(101)", "cells_in_the_ending": 1, "outer_planes_before_relaxing": "As₂, Os₂ at 0.5 Å, As₂ at 0.9 Å, As₂ at 2.6 Å", "on_the_relaxed_bare_face": "each element's outermost atom lies at a depth of 0.0 Å for As and 0.5 Å for Os", "hse06_gap_eV": 1.25, "r2scan_rvv10_gap_without_spin_orbit_coupling_eV": 0.81, "spin_orbit_coupling_included": true, "bare_ionisation_energy_eV": 5.34, "bare_electron_affinity_eV": 4.09}, "film": {"formula": "SrTiO3", "space_group": "Pm-3m", "lattice_lengths_A": [3.902, 3.902, 3.902], "face": "(100)", "cells_in_the_ending": 1, "outer_planes_before_relaxing": "TiO₂, SrO at 2.0 Å", "on_the_relaxed_bare_face": "each element's outermost atom lies at a depth of 0.0 Å for O, 0.1 Å for Ti and 1.8 Å for Sr", "note": "The lattice lengths are the unstrained crystal's, and the bare levels the strained film's.", "hse06_gap_eV": 3.34, "r2scan_rvv10_gap_without_spin_orbit_coupling_eV": 2.27, "spin_orbit_coupling_included": true, "bare_ionisation_energy_eV": 7.15, "bare_electron_affinity_eV": 3.81}, "fit": "5 cells of SrTiO₃(100) on 2 of OsAs₂(101), with [02-1] along [1-1-1], in 76.8 Å² and 233 atoms; the film is strained by +0.5% and +0.4% in the plane and −0.1% along its normal", "values": {"valence_offset_eV": -2.58, "conduction_offset_eV": -0.5, "work_of_separation_J_per_m2": 1.13, "shortest_distance_across_A": 1.9, "interface_dipole_eV": -0.78, "alignment": "staggered (type II), with the lower conduction edge in SrTiO₃ and the higher valence edge in OsAs₂"}, "standard_errors": {}, "definitions": {"valence_offset_eV": "The film's valence edge less the substrate's.", "conduction_offset_eV": "The film's conduction edge less the substrate's.", "work_of_separation_J_per_m2": "The energy to part the interface into two relaxed slabs, with the film still strained.", "shortest_distance_across_A": "The shortest distance between an atom of the substrate and one of the film.", "interface_dipole_eV": "How far joining raises the film's levels against the substrate's, from where a common vacuum level puts them."}, "search": ["the learned potential PET-MAD, with D3's dispersion, relaxed 32 placings of 2 pairs of endings, and has a work of separation of 1.19 J/m² for this one", "OsAs₂ ends, before relaxing and in one cell of its face, in As₂, Os₂ at 0.5 Å, As₂ at 0.9 Å, As₂ at 2.6 Å", "SrTiO₃ ends, before relaxing and in one cell of its face, in TiO₂, SrO at 2.0 Å"], "other_endings": ["in the same DFT with SrTiO₃ ending in SrO, TiO₂ at 2.0 Å, which ranks 0.31 J/m² behind: valence offset −2.59 eV, conduction offset −0.51 eV, dipole −3.33 eV and work of separation 0.81 J/m², with a bare ionisation energy of 4.61 eV for SrTiO₃ and O–As nearest across (its joined cell's furthest atom, of O, moved 0.39 Å; less sure, for states deep in a bare slab's gap)"], "bonding": "shortest distance across 1.90 Å (O–As, the film's atom first); contacts within 1.17 times their covalent radii and 0.7 Å of both atoms' shortest: O–As 2.6 per nm² at 1.90 Å, O–Os 3.9 per nm² at 2.27–2.30 Å, Ti–As 5.2 per nm² at 2.50–3.07 Å, Ti–Os 2.6 per nm² at 2.72–2.76 Å", "structure": {"cell_A": [[6.197, 6.2, 0.0], [-6.197, 6.2, 0.0], [0.0, 0.0, 56.0]], "symbols": "As As Os Os As As As As Os Os As As As As Os Os As As As As Os Os As As As As Os Os As As As As Os Os As As As As Os Os As As As As Os Os As As As As Os Os As As As As Os Os As As As As Os Os As As As As Os Os As As As As Os Os As As As As Os Os As As As As Os Os As As As As Os Os As As As As Os Os As As As As Os Os As As Sr O Ti O O Sr O Ti O O Sr O Ti O O Sr O Ti O O Sr O Ti O O Sr O Ti O O Sr O Ti O O Sr O Ti O O Sr O Ti O O Sr O Ti O O Sr O Ti O O Sr O Ti O O Sr O Ti O O Sr O Ti O O Sr O Ti O O Sr O Ti O O Sr O Ti O O Sr O Ti O O Sr O Ti O O Sr O Ti O O Sr O Ti O O Sr O Ti O O Sr O Ti O O Sr O Ti O O Sr O Ti O O", "substrate_atoms": 108, "positions_from_the_learned_potential_A": [[2.25, 4.87, 7.25], [0.85, 1.77, 7.26], [0.08, 5.75, 7.75], [-3.18, 8.85, 7.75], [-2.25, 6.58, 7.86], [-0.85, 9.68, 7.86], [2.27, 3.38, 9.87], [-5.37, 6.48, 9.87], [-0.01, 4.18, 10.3], [-3.09, 7.29, 10.3], [3.94, 5.02, 10.72], [-0.84, 8.11, 10.72], [-3.93, 8.06, 12.48], [0.83, 4.96, 12.48], [-0.0, 2.67, 12.93], [3.1, 5.77, 12.93], [-2.27, 9.67, 13.38], [-0.83, 6.57, 13.38], [-3.93, 6.59, 15.12], [0.83, 3.48, 15.12], [0.0, 1.19, 15.58], [3.1, 4.29, 15.58], [-2.27, 8.2, 16.03], [-0.83, 11.3, 16.03], [2.27, 5.11, 17.77], [0.83, 2.01, 17.77], [-0.0, 5.91, 18.22], [-3.1, 9.01, 18.22], [-2.27, 6.72, 18.67], [-0.83, 9.82, 18.67], [2.27, 3.63, 20.41], [-5.37, 6.73, 20.41], [-0.0, 4.43, 20.86], [-3.1, 7.53, 20.86], [3.93, 5.24, 21.31], [-0.83, 8.34, 21.31], [-3.93, 8.35, 23.05], [0.83, 5.25, 23.05], [-0.0, 2.96, 23.5], [3.1, 6.06, 23.5], [-2.27, 9.96, 23.95], [-0.83, 6.86, 23.95], [-3.93, 6.85, 25.69], [0.83, 3.75, 25.69], [0.01, 1.45, 26.17], [3.1, 4.57, 26.18], [-2.28, 8.48, 26.6], [-0.81, 11.58, 26.65], [2.27, 5.34, 28.36], [0.82, 2.23, 28.36], [0.04, 12.34, 28.81], [-3.11, 9.27, 28.78], [-2.29, 7.01, 29.2], [-0.83, 10.01, 29.12], [-3.95, 4.87, 7.25], [0.85, 7.97, 7.26], [0.08, 11.95, 7.75], [3.01, 8.85, 7.75], [3.94, 6.58, 7.86], [-0.85, 3.48, 7.86], [2.27, 9.58, 9.87], [0.82, 6.48, 9.87], [-0.01, 10.38, 10.3], [3.11, 7.29, 10.3], [-2.26, 5.02, 10.72], [-0.84, 1.91, 10.72], [2.27, 8.06, 12.48], [0.83, 11.16, 12.48], [-0.0, 8.87, 12.93], [-3.1, 5.77, 12.93], [-2.27, 3.47, 13.38], [5.37, 6.57, 13.38], [2.27, 6.59, 15.12], [0.83, 9.69, 15.12], [0.0, 7.39, 15.58], [-3.1, 4.29, 15.58], [3.93, 8.2, 16.03], [-0.83, 5.1, 16.03], [-3.93, 5.11, 17.77], [0.83, 8.21, 17.77], [-0.0, 12.11, 18.22], [3.1, 9.01, 18.22], [3.93, 6.72, 18.67], [-0.83, 3.62, 18.67], [2.27, 9.83, 20.41], [0.83, 6.73, 20.41], [-0.0, 10.63, 20.86], [3.1, 7.53, 20.86], [-2.27, 5.24, 21.31], [-0.83, 2.14, 21.31], [2.27, 8.35, 23.05], [0.83, 11.45, 23.05], [0.0, 9.16, 23.5], [-3.1, 6.06, 23.5], [-2.27, 3.76, 23.95], [5.37, 6.86, 23.95], [2.27, 6.86, 25.69], [0.82, 9.95, 25.69], [0.0, 7.65, 26.16], [-3.1, 4.57, 26.15], [3.92, 8.47, 26.61], [-0.83, 5.38, 26.6], [-3.93, 5.31, 28.35], [0.84, 8.39, 28.37], [0.01, 6.14, 28.79], [3.11, 9.27, 28.77], [3.97, 7.02, 29.3], [-0.81, 3.86, 29.09], [0.42, 4.0, 48.53], [-4.51, 7.71, 48.75], [-4.54, 7.72, 46.85], [2.3, 3.37, 46.81], [-0.18, 2.13, 46.81], [0.44, 4.0, 44.8], [-4.52, 7.71, 44.85], [-4.52, 7.71, 42.92], [2.3, 3.37, 42.92], [-0.18, 2.13, 42.92], [0.44, 3.99, 40.97], [-4.52, 7.71, 40.97], [-4.52, 7.71, 39.02], [2.3, 3.37, 39.02], [-0.18, 2.13, 39.02], [0.44, 3.99, 37.07], [-4.52, 7.71, 37.07], [-4.52, 7.71, 35.18], [2.31, 3.36, 35.1], [-0.16, 2.13, 35.05], [0.38, 4.0, 33.3], [-4.38, 7.62, 33.08], [1.52, 1.54, 31.24], [2.42, 3.26, 30.95], [-0.16, 2.21, 31.53], [-2.05, 8.96, 48.53], [-0.79, 6.47, 48.75], [-0.82, 6.48, 46.85], [-0.18, 8.33, 46.81], [-2.66, 7.09, 46.81], [-2.04, 8.96, 44.8], [-0.8, 6.47, 44.85], [-0.8, 6.47, 42.92], [-0.18, 8.33, 42.92], [-2.66, 7.09, 42.92], [-2.04, 8.95, 40.97], [-0.8, 6.47, 40.97], [-0.8, 6.47, 39.02], [-0.18, 8.33, 39.02], [-2.66, 7.09, 39.02], [-2.04, 8.95, 37.07], [-0.8, 6.47, 37.07], [-0.78, 6.49, 35.18], [-0.17, 8.36, 35.11], [-2.65, 7.08, 35.13], [-2.01, 8.9, 33.24], [-0.68, 6.48, 33.26], [-0.69, 6.57, 31.36], [-0.17, 8.36, 31.53], [-2.65, 6.92, 31.06], [5.38, 6.48, 48.53], [0.45, 10.19, 48.75], [0.42, 10.2, 46.85], [-5.14, 5.85, 46.81], [-1.42, 10.81, 46.81], [5.39, 6.48, 44.8], [0.44, 10.19, 44.85], [0.44, 10.19, 42.92], [-5.14, 5.85, 42.92], [-1.42, 10.81, 42.92], [5.4, 6.47, 40.97], [0.44, 10.19, 40.97], [0.44, 10.19, 39.02], [-5.14, 5.85, 39.02], [-1.42, 10.81, 39.02], [5.4, 6.47, 37.07], [0.44, 10.19, 37.07], [0.45, 10.21, 35.13], [-5.14, 5.87, 35.16], [-1.43, 10.81, 35.0], [5.38, 6.51, 33.17], [0.69, 10.3, 33.15], [0.52, 10.2, 31.24], [-5.39, 5.95, 30.93], [-1.49, 10.79, 31.69], [-3.29, 5.24, 48.53], [-2.03, 2.75, 48.75], [-2.06, 2.76, 46.85], [-1.42, 4.61, 46.81], [2.3, 9.57, 46.81], [-3.28, 5.24, 44.8], [-2.04, 2.75, 44.85], [-2.04, 2.75, 42.92], [-1.42, 4.61, 42.92], [2.3, 9.57, 42.92], [-3.28, 5.23, 40.97], [-2.04, 2.75, 40.97], [-2.04, 2.75, 39.02], [-1.42, 4.61, 39.02], [2.3, 9.57, 39.02], [-3.28, 5.23, 37.07], [-2.04, 2.75, 37.07], [-2.08, 2.76, 35.13], [-1.42, 4.59, 35.11], [2.3, 9.57, 35.2], [-3.23, 5.29, 33.27], [-2.23, 2.67, 33.2], [-1.95, 3.0, 31.28], [-1.44, 4.66, 31.67], [2.32, 9.58, 30.89], [1.66, 7.72, 48.53], [2.92, 5.23, 48.75], [2.9, 5.24, 46.85], [3.54, 7.09, 46.81], [1.06, 5.85, 46.81], [1.68, 7.72, 44.8], [2.92, 5.23, 44.85], [2.92, 5.23, 42.92], [3.54, 7.09, 42.92], [1.06, 5.85, 42.92], [1.68, 7.71, 40.97], [2.92, 5.23, 40.97], [2.92, 5.23, 39.02], [3.54, 7.09, 39.02], [1.06, 5.85, 39.02], [1.68, 7.71, 37.07], [2.92, 5.23, 37.07], [2.89, 5.24, 35.18], [3.54, 7.05, 35.12], [1.06, 5.84, 35.22], [1.72, 7.74, 33.17], [2.58, 5.24, 33.09], [3.02, 5.05, 31.32], [3.57, 6.97, 31.14], [0.92, 5.89, 30.79]], "relaxed_positions_A": [[2.25, 4.87, 7.25], [0.85, 1.77, 7.26], [0.08, 5.75, 7.75], [-3.18, 8.85, 7.75], [-2.25, 6.58, 7.86], [-0.85, 9.68, 7.86], [2.27, 3.38, 9.87], [-5.37, 6.48, 9.87], [-0.01, 4.18, 10.3], [-3.09, 7.29, 10.3], [3.94, 5.02, 10.72], [-0.84, 8.11, 10.72], [-3.93, 8.06, 12.48], [0.83, 4.96, 12.48], [0.0, 2.67, 12.93], [3.1, 5.77, 12.93], [-2.27, 9.67, 13.38], [-0.83, 6.57, 13.38], [-3.93, 6.59, 15.12], [0.83, 3.48, 15.12], [0.0, 1.19, 15.58], [3.1, 4.29, 15.58], [-2.27, 8.2, 16.03], [-0.83, 11.3, 16.03], [2.27, 5.11, 17.77], [0.83, 2.01, 17.77], [0.0, 5.91, 18.22], [-3.1, 9.01, 18.22], [-2.27, 6.72, 18.67], [-0.83, 9.82, 18.67], [2.27, 3.63, 20.41], [-5.37, 6.73, 20.41], [0.0, 4.43, 20.86], [-3.1, 7.53, 20.86], [3.93, 5.24, 21.31], [-0.83, 8.34, 21.31], [-3.93, 8.35, 23.05], [0.83, 5.25, 23.05], [0.0, 2.96, 23.5], [3.1, 6.06, 23.5], [-2.27, 9.96, 23.95], [-0.83, 6.86, 23.95], [-3.94, 6.87, 25.68], [0.83, 3.76, 25.7], [0.01, 1.47, 26.13], [3.09, 4.58, 26.17], [-2.28, 8.48, 26.58], [-0.82, 11.57, 26.6], [2.27, 5.36, 28.34], [0.81, 2.25, 28.35], [0.01, 12.36, 28.73], [-3.12, 9.3, 28.73], [-2.29, 7.02, 29.17], [-0.82, 10.05, 29.12], [-3.95, 4.87, 7.25], [0.85, 7.97, 7.26], [0.08, 11.95, 7.75], [3.01, 8.85, 7.75], [3.94, 6.58, 7.86], [-0.85, 3.48, 7.86], [2.27, 9.58, 9.87], [0.82, 6.48, 9.87], [-0.01, 10.38, 10.3], [3.11, 7.29, 10.3], [-2.26, 5.02, 10.72], [-0.84, 1.91, 10.72], [2.27, 8.06, 12.48], [0.83, 11.16, 12.48], [0.0, 8.87, 12.93], [-3.1, 5.77, 12.93], [-2.27, 3.47, 13.38], [5.37, 6.57, 13.38], [2.27, 6.59, 15.12], [0.83, 9.69, 15.12], [0.0, 7.39, 15.58], [-3.1, 4.29, 15.58], [3.93, 8.2, 16.03], [-0.83, 5.1, 16.03], [-3.93, 5.11, 17.77], [0.83, 8.21, 17.77], [0.0, 12.11, 18.22], [3.1, 9.01, 18.22], [3.93, 6.72, 18.67], [-0.83, 3.62, 18.67], [2.27, 9.83, 20.41], [0.83, 6.73, 20.41], [0.0, 10.63, 20.86], [3.1, 7.53, 20.86], [-2.27, 5.24, 21.31], [-0.83, 2.14, 21.31], [2.27, 8.35, 23.05], [0.83, 11.45, 23.05], [0.0, 9.16, 23.5], [-3.1, 6.06, 23.5], [-2.27, 3.76, 23.95], [5.37, 6.86, 23.95], [2.26, 6.87, 25.68], [0.83, 9.96, 25.69], [-0.0, 7.67, 26.14], [-3.1, 4.58, 26.15], [3.93, 8.48, 26.59], [-0.83, 5.38, 26.6], [-3.93, 5.35, 28.35], [0.83, 8.44, 28.35], [0.02, 6.18, 28.75], [3.09, 9.32, 28.74], [3.97, 7.04, 29.23], [-0.78, 3.88, 29.12], [0.46, 4.03, 48.52], [-4.48, 7.74, 48.74], [-4.5, 7.75, 46.85], [2.33, 3.41, 46.8], [-0.14, 2.16, 46.8], [0.47, 4.03, 44.79], [-4.48, 7.74, 44.84], [-4.48, 7.75, 42.91], [2.34, 3.41, 42.91], [-0.14, 2.17, 42.91], [0.48, 4.03, 40.96], [-4.48, 7.75, 40.96], [-4.48, 7.75, 39.01], [2.34, 3.41, 39.01], [-0.14, 2.17, 39.01], [0.48, 4.03, 37.06], [-4.48, 7.75, 37.06], [-4.49, 7.76, 35.14], [2.35, 3.4, 35.12], [-0.12, 2.17, 35.06], [0.41, 4.05, 33.26], [-4.31, 7.72, 33.1], [1.57, 1.58, 31.25], [2.48, 3.3, 30.93], [-0.09, 2.23, 31.54], [-2.02, 8.99, 48.52], [-0.76, 6.5, 48.74], [-0.78, 6.51, 46.85], [-0.15, 8.37, 46.8], [-2.62, 7.12, 46.8], [-2.01, 8.99, 44.79], [-0.76, 6.5, 44.84], [-0.76, 6.51, 42.91], [-0.14, 8.37, 42.91], [-2.62, 7.13, 42.91], [-2.0, 8.99, 40.96], [-0.76, 6.51, 40.96], [-0.76, 6.51, 39.01], [-0.14, 8.37, 39.01], [-2.62, 7.13, 39.01], [-2.0, 8.99, 37.06], [-0.76, 6.51, 37.06], [-0.75, 6.54, 35.15], [-0.14, 8.39, 35.13], [-2.61, 7.11, 35.14], [-1.97, 8.96, 33.2], [-0.63, 6.53, 33.25], [-0.67, 6.61, 31.35], [-0.15, 8.38, 31.51], [-2.63, 7.0, 31.05], [5.42, 6.51, 48.52], [0.48, 10.22, 48.74], [0.46, 10.23, 46.85], [-5.1, 5.89, 46.8], [-1.38, 10.84, 46.8], [5.43, 6.51, 44.79], [0.48, 10.22, 44.84], [0.48, 10.23, 42.91], [-5.1, 5.89, 42.91], [-1.38, 10.85, 42.91], [5.43, 6.51, 40.96], [0.48, 10.23, 40.96], [0.48, 10.23, 39.01], [-5.1, 5.89, 39.01], [-1.38, 10.85, 39.01], [5.43, 6.51, 37.06], [0.48, 10.23, 37.06], [0.49, 10.24, 35.09], [-5.11, 5.91, 35.13], [-1.4, 10.85, 35.0], [5.41, 6.55, 33.14], [0.68, 10.26, 33.17], [0.55, 10.25, 31.21], [-5.25, 5.94, 31.09], [-1.46, 10.85, 31.68], [-3.26, 5.27, 48.52], [-2.0, 2.78, 48.74], [-2.02, 2.79, 46.85], [-1.38, 4.65, 46.8], [2.34, 9.6, 46.8], [-3.25, 5.27, 44.79], [-2.0, 2.78, 44.84], [-2.0, 2.79, 42.91], [-1.38, 4.65, 42.91], [2.34, 9.61, 42.91], [-3.24, 5.27, 40.96], [-2.0, 2.79, 40.96], [-2.0, 2.79, 39.01], [-1.38, 4.65, 39.01], [2.34, 9.61, 39.01], [-3.24, 5.27, 37.06], [-2.0, 2.79, 37.06], [-2.04, 2.81, 35.09], [-1.39, 4.63, 35.09], [2.33, 9.6, 35.2], [-3.25, 5.33, 33.22], [-2.15, 2.68, 33.2], [-1.91, 3.05, 31.23], [-1.47, 4.72, 31.7], [2.36, 9.56, 30.9], [1.7, 7.75, 48.52], [2.96, 5.26, 48.74], [2.94, 5.27, 46.85], [3.57, 7.13, 46.8], [1.1, 5.88, 46.8], [1.71, 7.75, 44.79], [2.96, 5.26, 44.84], [2.95, 5.27, 42.91], [3.57, 7.13, 42.91], [1.1, 5.89, 42.91], [1.72, 7.75, 40.96], [2.95, 5.27, 40.96], [2.95, 5.27, 39.01], [3.57, 7.13, 39.01], [1.1, 5.89, 39.01], [1.72, 7.75, 37.06], [2.95, 5.27, 37.06], [2.93, 5.29, 35.15], [3.56, 7.08, 35.12], [1.09, 5.87, 35.22], [1.76, 7.79, 33.1], [2.62, 5.28, 33.08], [3.05, 5.11, 31.29], [3.62, 7.01, 31.1], [0.94, 5.91, 30.81]], "largest_force_eV_per_A": 0.075}, "notes_on_the_results": {"warnings": ["The slab of OsAs₂ carries a field, by which its levels are put 0.16 eV lower at the interface than in its middle. The values are less sure for that.", "Alone, the slab of OsAs₂ has states deep in its gap, as a face that isn't fully reconstructed does. Its bare levels, the dipole and the work may therefore be far from a real surface's, and so may the line-up where the crystals hardly bond.", "The slab of SrTiO₃ carries a field, by which its levels are put 0.14 eV lower at the interface than in its middle. The values are less sure for that."]}, "run_times": ["structure search with the learned potential PET-MAD and D3 (233 atoms): 966 s on 16 vCPUs (AMD EPYC).", "r²SCAN+rVV10 potentials and edges of a bulk crystal in our DFT code, 2 runs (5 to 6 atoms): 4 to 11 s each on 16 vCPUs (AMD EPYC, Intel Xeon).", "HSE06 band edges of a bulk crystal in our DFT code, 2 runs (5 to 6 atoms): 5 to 9 s each on 16 vCPUs (AMD EPYC, Intel Xeon).", "r²SCAN+rVV10 relaxation of a slab in our DFT code, 5 runs (108 to 233 atoms): 69 to 1,891 s each on 16 vCPUs (AMD EPYC).", "r²SCAN+rVV10 single point of a slab in our DFT code, 2 runs (233 atoms): 480 to 543 s each on 60 vCPUs (Intel Xeon).", "r²SCAN+rVV10 single point of a slab in our DFT code, 3 runs (108 to 125 atoms): 138 to 236 s each on 16 vCPUs (AMD EPYC)."]}